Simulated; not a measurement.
{"series": "Slip in fcc Ir", "what_changes": "the fault or slip", "about": "These values are gathered from the members' own records, and the series may have further members that aren't given here. A pair of members is compared in the methods that have both. The methods disagree on it if two put it in opposite orders, each by more than any stated margin, and it's otherwise too close to tell if one is within that margin. Signs are counted likewise. A percentage is null where the mean size is within the margin. Agreement between methods doesn't show that they're right.", "quantities": [{"quantity": "the highest energy on the straight path, in mJ/m²", "methods_and_checks": ["r²SCAN relaxed a member in the DFT code, with plane waves and PAW, and any other functional is a single point on that structure, scaled to its own volume but for HSE06 and TASK. The energy of slip hasn't been checked against measurements."], "members": [{"member": "slip by 1/2[1 -1 0] on (1 1 0)", "r2SCAN": 1421.0, "PBEsol": 1509.0, "RPBE": 1289.0, "LDA": 1531.0}, {"member": "slip by 1/2[1 -1 0] on (1 1 1)", "r2SCAN": 1280.0, "PBEsol": 1329.0, "RPBE": 1149.0, "LDA": 1357.0}, {"member": "slip by 1/2[1 1 0] on (0 0 1)", "r2SCAN": 1152.0, "PBEsol": 1249.0, "RPBE": 1053.0, "LDA": 1263.0}, {"member": "slip by 1/6[1 1 -2] on (1 1 1)", "r2SCAN": 730.0, "PBEsol": 730.0, "RPBE": 642.0, "LDA": 750.0}, {"member": "slip by 1/6[1 1 -2] on (1 1 1), beside an intrinsic fault, as in twinning", "r2SCAN": 988.0, "PBEsol": 970.0, "RPBE": 859.0, "LDA": 997.0}], "agreement": {"margin": 5.0, "all methods": {"on_each_member's_sign": {"agree": 5, "disagree": 0}, "on_each_pair's_order": {"agree": 10, "disagree": 0}}, "PBEsol against r2SCAN": {"on_each_member's_sign": {"agree": 5, "disagree": 0}, "on_each_pair's_order": {"agree": 10, "disagree": 0}, "mean_difference": 43.2, "mean_absolute_difference_as_percent_of_the_mean_size": 4.5, "mean_absolute_difference_in_changes_between_members_as_percent_of_their_mean_size": 19.0}, "RPBE against r2SCAN": {"on_each_member's_sign": {"agree": 5, "disagree": 0}, "on_each_pair's_order": {"agree": 10, "disagree": 0}, "mean_difference": -116.0, "mean_absolute_difference_as_percent_of_the_mean_size": 10.4, "mean_absolute_difference_in_changes_between_members_as_percent_of_their_mean_size": 7.2}, "LDA against r2SCAN": {"on_each_member's_sign": {"agree": 5, "disagree": 0}, "on_each_pair's_order": {"agree": 10, "disagree": 0}, "mean_difference": 65.4, "mean_absolute_difference_as_percent_of_the_mean_size": 5.9, "mean_absolute_difference_in_changes_between_members_as_percent_of_their_mean_size": 17.6}}}]}